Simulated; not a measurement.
{"series": "Adsorption of single atoms on fluorinated rutile GeO₂(110), with 5.6 terminal F and 5.6 bridging F per nm²", "what_changes": "the element", "about": "These values are gathered from the members' own records, and the series may have further members that aren't given here. A pair of members is compared in the methods that have both. The methods disagree on it if two put it in opposite orders, each by more than any stated margin, and it's otherwise too close to tell if one is within that margin. Signs are counted likewise. A percentage is null where the mean size is within the margin. Agreement between methods doesn't show that they're right.", "quantities": [{"quantity": "adsorption energy, in eV", "methods_and_checks": ["Plane-wave PAW DFT, with one adsorbate in a periodic slab's cell. A learned potential proposed the poses, r²SCAN+rVV10 relaxed the best, and the other functionals took its lowest structure, which they relaxed again on metals and left as it was elsewhere, so another form may be lower in them. Each value is for the lowest structure found in which the adsorbate stays whole, counted from the clean slab and the free adsorbate, and is negative for binding. A member that reacted in every start, or in effect in its lowest structure, is missing. Reactions weren't searched for and no barrier was calculated, so a member with no remark on a lower product may be only metastable too. Members can also differ in their cell, as each one's coverage shows, and unlike surfaces in their slab's thickness and in how fully they're ended."], "members": [{"member": "H", "note": "0.9 per nm²; H bonded to the surface's F at 1.03 Å; on a denser k-mesh than usual; this state may have a partly filled band, so its energy may depend more than usual on the coverage; its class is unchecked against measurements; its own record has a doubt", "r²SCAN+rVV10": -1.92, "rev-vdW-DF2": -2.57, "RPBE-D3": -2.32}, {"member": "N", "note": "0.9 per nm²; no bond to the surface; the search also met a lower product of a reaction, at -0.39 eV in r²SCAN+rVV10; its class is unchecked against measurements", "r²SCAN+rVV10": -0.09, "rev-vdW-DF2": -0.08, "RPBE-D3": -0.07, "HSE06-D3": -0.07, "ωB97M-V": -0.08}, {"member": "O", "note": "0.9 per nm²; O bonded to the surface's Ge at 1.77 Å, reaching below the outermost atoms; its class is unchecked against measurements", "r²SCAN+rVV10": -0.49, "rev-vdW-DF2": -0.63, "RPBE-D3": -0.08, "HSE06-D3": -0.33, "ωB97M-V": -0.39}, {"member": "F", "note": "0.9 per nm²; no bond to the surface; its class is unchecked against measurements", "r²SCAN+rVV10": -0.2, "rev-vdW-DF2": -0.25, "RPBE-D3": -0.15, "HSE06-D3": -0.06, "ωB97M-V": -0.09}, {"member": "Cl", "note": "0.9 per nm²; no bond to the surface; its class is unchecked against measurements", "r²SCAN+rVV10": -0.2, "rev-vdW-DF2": -0.18, "RPBE-D3": -0.15, "HSE06-D3": -0.18, "ωB97M-V": -0.12}], "agreement": {"margin": 0.05, "all methods": {"on_each_member's_sign": {"agree": 5, "disagree": 0}, "on_each_pair's_order": {"agree": 4, "disagree": 3, "too_close_to_tell": 3}}, "rev-vdW-DF2 against r²SCAN+rVV10": {"on_each_member's_sign": {"agree": 5, "disagree": 0}, "on_each_pair's_order": {"agree": 9, "disagree": 0, "too_close_to_tell": 1}, "mean_difference": -0.162, "mean_absolute_difference_as_percent_of_the_mean_size": 30.0, "mean_absolute_difference_in_changes_between_members_as_percent_of_their_mean_size": 37.7}, "RPBE-D3 against r²SCAN+rVV10": {"on_each_member's_sign": {"agree": 5, "disagree": 0}, "on_each_pair's_order": {"agree": 6, "disagree": 2, "too_close_to_tell": 2}, "mean_difference": 0.026, "mean_absolute_difference_as_percent_of_the_mean_size": 32.1, "mean_absolute_difference_in_changes_between_members_as_percent_of_their_mean_size": 41.8}, "HSE06-D3 against r²SCAN+rVV10": {"on_each_member's_sign": {"agree": 4, "disagree": 0}, "on_each_pair's_order": {"agree": 4, "disagree": 0, "too_close_to_tell": 2}, "mean_difference": 0.085, "mean_absolute_difference_as_percent_of_the_mean_size": 34.7, "mean_absolute_difference_in_changes_between_members_as_percent_of_their_mean_size": 45.0}, "ωB97M-V against r²SCAN+rVV10": {"on_each_member's_sign": {"agree": 4, "disagree": 0}, "on_each_pair's_order": {"agree": 3, "disagree": 0, "too_close_to_tell": 3}, "mean_difference": 0.075, "mean_absolute_difference_as_percent_of_the_mean_size": 30.6, "mean_absolute_difference_in_changes_between_members_as_percent_of_their_mean_size": 26.7}}}]}